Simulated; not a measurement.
{"interface": "coincidence interface of Cu(111) with two sheets of 2H-MoS2", "series": ["Clean interfaces of Cu(111) with liners and caps", "Clean interfaces of conductors with two sheets of 2H-MoS2"], "method": "Plane-wave PAW r²SCAN+rVV10 in our DFT code, at 0 K, with a smooth cutoff centred on 450 eV. The cell is a superlattice of 186 atoms and 104 Å², with no vacuum. The wire, Cu, has its own lattice, and its partner is strained to fit. The atoms and the period were relaxed with 3×3 k-points in the plane and 0.25 eV of Gaussian smearing. The works are from single points with 4×4 k-points and 0.2 eV, extrapolated to no smearing, each with a search for lower electronic states, magnetic ones included. The superlattice's k-points are staggered along z on purpose, for which our DFT code can warn of an asymmetric mesh. A parted cell has 13 Å of vacuum and a dipole correction, and was shaken and relaxed, with the atoms at the superlattice's second interface held. No reconstruction of a bare face was searched for. r²SCAN, rev-vdW-DF2 and RPBE+D4 are single points on those structures, scaled to their own volumes of Cu.", "search": "The learned potentials PET-MAD-XS and PET-MAD proposed forms of a slab, in two independent searches. They made 66 relaxations and 96 short anneals, over translations of one crystal and over the number of Cu atoms at the interface. DFT's low forms then had 32 anneals of 20 ps on another learned potential. The orientation and the partner's termination were chosen, and not searched. The interface was kept sharp, so mixing and reaction weren't tried. r²SCAN+rVV10 relaxed 27 of the forms. The lowest (on the finer mesh, where several were close), or a more symmetric one within 0.03 eV of it, was closed into the superlattice, whose second interface is as cut. That was relaxed again when shaken, and with the potential's likeliest vacancies and extra Cu atoms. Nothing there was over 0.05 eV lower.", "known_errors": "On the same structures of nine interfaces with small repeats and no magnetic metal, two of them with compound wires, VASP's r²SCAN (with rVV10 for one), on other k-points, gave works of separation within 0.05 J/m², and within 1.4%, of our DFT code's. In 12 interfaces with elemental wires that were drawn at random, and in five on SiO2, further anneals of twice the length, from another seed, found no form over 0.05 eV lower. No conductor's thickness was tested. A real liner is often amorphous, off its formula, oxidised or mixed with the wire, and a small cell has no widely spaced misfit dislocations.", "lab_check": "This sort missed its lab check, of works of adhesion. Differences between pairs were off by 1.35 J/m², or 143% of their measured size. Ours was the weakest of the one to three interfaces that we calculated for a pair. Those are at 0 K, and their bare faces can be far more reactive than real ones, while most measurements were made hot.", "works": {"about": "The work of adhesion parts the two materials, and leaves a perfect face of Cu. It's also the work of separation. The last work parts the wire itself, and leaves its 19 nearest atoms in the cell on the partner, in the nearest minimum.", "work_of_adhesion_J_m2": {"r²SCAN+rVV10": 1.04, "r²SCAN": 0.55, "rev-vdW-DF2": 0.84, "RPBE+D4": 1.74}, "work_of_parting_within_the_wire_J_m2": {"r²SCAN+rVV10": 3.53, "r²SCAN": 2.95, "rev-vdW-DF2": 2.9, "RPBE+D4": 4.47}, "weaker_cut_by_the_works_of_separation_and_of_parting": {"between the materials": ["r²SCAN+rVV10", "r²SCAN", "rev-vdW-DF2", "RPBE+D4"]}}, "r²SCAN+rVV10": {"surface_cells_of_wire_and_partner": [19, 12], "angle_between_their_shortest_lattice_vectors_deg": 6.6, "wire_strain_percent": 0, "partner_principal_strains_percent": [-0.2, -0.2], "wire_thickness_A": 12.5, "partner_thickness_A": 11.7, "wire_atoms_in_a_full_layer": 19, "wire_atoms_added_at_the_interface": 0, "wires_outer_layers": [{"atoms": 19, "spacing_from_the_partners_first_layer_A": 2.32}], "pairs_across_the_interface": {"Cu-Mo": {"shortest_A": 3.98}, "Cu-S": {"shortest_A": 2.3, "within_2.84_A": {"pairs_per_nm2": 17.3, "mean_A": 2.55}}}, "layers": {"the wire's first layer": {"Cu": {"atoms": 19, "bader_charge_e": 0.06, "range_of_heights_A": 0.22}}, "the partner's first layer": {"S": {"atoms": 12, "bader_charge_e": -0.75, "range_of_heights_A": 0.09}}, "the wire's middle": {"Cu": {"atoms": 38, "bader_charge_e": 0.0}}}, "work_functions_of_the_bare_faces_eV": {"wire": 4.92}, "with_more_or_fewer_of_the_wires_atoms": {"about": "These are on the relaxations' mesh, with atoms taken from or given to bulk Cu. The search's slabs have only about 8 Å of the wire, with a free face, and could slide and rebuild. The defects began in the wire's first two layers, and were relaxed with the period and the second interface held, so the two can differ.", "lowest_formation_energy_found_in_the_superlattice_eV": {"vacancy": 0.37, "extra atom": 1.56}, "lowest_slab_found_by_atoms_added_eV": {"-7": 1.38, "-5": 1.25, "-4": 1.07, "-3": 0.88, "-2": 0.65, "-1": 0.37, "0": 0.0, "+1": 1.32}}}, "structure": {"about": "The superlattice's repeat, relaxed in r²SCAN+rVV10, in Å. The interface is at z = 12.13, with the wire below it, and x is the wire's [-101].", "cell": [[10.069, -4.36, 0.0], [-1.259, 10.901, 0.0], [0.0, 0.0, 24.256]], "atoms": ["Cu 6.179 2.536 0.628", "Cu 4.942 0.292 0.667", "Cu 4.854 4.728 0.667", "Cu 8.740 2.587 0.667", "Cu 3.613 2.475 0.668", "Cu 7.514 0.344 0.668", "Cu 7.409 4.788 0.668", "Cu 6.218 -1.845 0.753", "Cu 2.365 4.693 0.753", "Cu -0.116 9.120 0.753", "Cu 2.382 0.311 0.761", "Cu -0.065 4.720 0.761", "Cu 6.150 6.937 0.761", "Cu 3.634 6.900 0.776", "Cu 1.161 6.918 0.776", "Cu 2.413 9.051 0.776", "Cu 9.932 -3.972 0.813", "Cu 8.736 -1.821 0.813", "Cu 1.127 2.500 0.813", "Cu 4.928 1.799 2.696", "Cu 7.442 1.821 2.696", "Cu 6.166 3.987 2.696", "Cu 6.204 -0.357 2.737", "Cu 8.672 4.004 2.737", "Cu 3.661 3.961 2.737", "Cu 4.916 6.156 2.766", "Cu 3.676 -0.368 2.766", "Cu -0.124 6.180 2.766", "Cu 2.400 6.154 2.786", "Cu 1.133 8.360 2.786", "Cu 3.676 8.354 2.786", "Cu 8.709 -0.355 2.787", "Cu 2.411 1.790 2.787", "Cu 7.417 6.172 2.787", "Cu 7.448 -2.543 2.811", "Cu 1.132 -0.366 2.811", "Cu 1.146 3.976 2.811", "Cu -0.115 1.809 2.854", "Cu 6.183 1.095 4.799", "Cu 4.929 3.252 4.799", "Cu 7.424 3.260 4.799", "Cu 2.403 7.623 4.809", "Cu 4.933 -1.084 4.811", "Cu 3.667 5.425 4.811", "Cu -0.133 7.627 4.811", "Cu 3.679 1.086 4.821", "Cu 8.685 1.096 4.821", "Cu 6.173 5.425 4.821", "Cu 4.924 7.618 4.823", "Cu 1.138 5.442 4.823", "Cu 1.147 9.808 4.823", "Cu 2.416 3.253 4.830", "Cu 7.440 -1.082 4.830", "Cu 8.681 5.436 4.830", "Cu 8.690 -3.284 4.857", "Cu 1.152 1.080 4.857", "Cu -0.117 3.271 4.857", "Cu 3.665 6.889 6.846", "Cu 1.136 6.896 6.846", "Cu 2.407 9.083 6.846", "Cu 6.184 -1.811 6.865", "Cu 2.412 4.705 6.865", "Cu -0.129 9.074 6.865", "Cu 2.416 0.353 6.885", "Cu -0.119 4.728 6.885", "Cu 6.170 6.886 6.885", "Cu 9.947 -4.012 6.889", "Cu 8.693 -1.814 6.889", "Cu 1.155 2.533 6.889", "Cu 4.935 0.366 6.890", "Cu 4.922 4.698 6.890", "Cu 8.679 2.543 6.890", "Cu 3.680 2.531 6.898", "Cu 7.433 0.374 6.898", "Cu 7.424 4.702 6.898", "Cu 6.179 2.536 6.912", "Cu 2.400 6.165 8.867", "Cu 1.142 8.354 8.867", "Cu 3.666 8.349 8.867", "Cu 7.431 -2.548 8.908", "Cu 1.145 -0.379 8.908", "Cu 1.151 3.993 8.908", "Cu -0.115 1.809 8.909", "Cu 4.898 6.149 8.924", "Cu 3.690 -0.380 8.924", "Cu -0.121 6.199 8.924", "Cu 8.697 -0.345 8.942", "Cu 2.425 1.796 8.942", "Cu 7.415 6.157 8.942", "Cu 6.194 -0.369 8.967", "Cu 8.686 4.001 8.967", "Cu 3.656 3.975 8.967", "Cu 4.933 1.799 9.008", "Cu 7.440 1.825 9.008", "Cu 6.164 3.983 9.008", "Cu 2.403 7.623 10.847", "Cu 1.164 9.790 10.899", "Cu 1.146 5.466 10.899", "Cu 4.899 7.612 10.899", "Cu 8.688 -3.262 10.916", "Cu 1.135 1.067 10.916", "Cu -0.096 3.262 10.916", "Cu 4.954 -1.165 10.973", "Cu -0.074 7.686 10.973", "Cu 3.587 5.446 10.973", "Cu 7.491 -1.124 10.983", "Cu 2.354 3.230 10.983", "Cu 8.693 5.502 10.983", "Cu 8.761 1.114 11.024", "Cu 6.119 5.483 11.024", "Cu 3.656 1.010 11.024", "Cu 6.218 1.047 11.064", "Cu 7.448 3.314 11.064", "Cu 4.870 3.246 11.064", "S 8.254 -1.809 13.254", "S 1.378 2.911 13.254", "S 0.093 -0.035 13.254", "S 5.131 -2.157 13.258", "S 2.639 5.790 13.258", "S 0.697 8.335 13.258", "S 5.781 6.130 13.291", "S 3.265 0.394 13.291", "S -0.579 5.444 13.291", "S 7.626 3.597 13.341", "S 6.375 0.752 13.341", "S 4.536 3.258 13.341", "Mo 2.403 7.623 14.830", "Mo -0.115 1.809 14.837", "Mo 6.810 -2.919 14.846", "Mo 1.140 4.716 14.846", "Mo 1.776 -0.731 14.846", "Mo 4.918 -0.363 14.884", "Mo 4.298 5.077 14.884", "Mo -0.750 7.254 14.884", "Mo 8.057 -0.013 14.887", "Mo 7.447 5.437 14.887", "Mo 3.033 2.183 14.887", "Mo 6.179 2.536 14.938", "S 5.127 -2.205 16.405", "S 2.599 5.817 16.405", "S 0.741 8.356 16.405", "S 8.282 -1.847 16.409", "S 1.332 2.906 16.409", "S 0.113 0.008 16.409", "S 5.765 6.182 16.429", "S 3.228 0.354 16.429", "S -0.526 5.431 16.429", "S 7.668 3.636 16.468", "S 6.387 0.696 16.468", "S 4.482 3.275 16.468", "S 6.179 2.536 19.474", "S 4.899 -0.389 19.521", "S 4.286 5.106 19.521", "S -0.718 7.250 19.521", "S 8.081 -0.025 19.523", "S 7.446 5.463 19.523", "S 3.010 2.169 19.523", "S 6.804 -2.901 19.551", "S 1.158 4.712 19.551", "S 1.763 -0.745 19.551", "S 2.403 7.623 19.557", "S -0.115 1.809 19.565", "Mo 7.647 3.617 21.043", "Mo 6.381 0.723 21.043", "Mo 4.508 3.267 21.043", "Mo 5.763 6.171 21.087", "Mo 3.238 0.358 21.087", "Mo -0.534 5.438 21.087", "Mo 5.124 -2.183 21.108", "Mo 2.620 5.809 21.108", "Mo 0.724 8.342 21.108", "Mo 8.272 -1.822 21.114", "Mo 1.359 2.902 21.114", "Mo 0.095 -0.013 21.114", "S 6.179 2.536 22.599", "S 8.028 0.020 22.654", "S 7.433 5.395 22.654", "S 3.076 2.193 22.654", "S 4.923 -0.327 22.655", "S 4.328 5.055 22.655", "S -0.784 7.239 22.655", "S 6.806 -2.914 22.706", "S 1.146 4.717 22.706", "S 1.774 -0.737 22.706", "S -0.115 1.809 22.714", "S 2.403 7.623 22.722"]}, "run_times": ["search for the interface's forms with the learned potentials PET-MAD-XS and PET-MAD, 2 runs (148 atoms): 751 to 836 s each on 16 vCPUs (AMD EPYC).", "r²SCAN+rVV10 relaxation of a bulk crystal, in our DFT code, 2 runs (4 to 6 atoms): 9 to 19 s each on 8 vCPUs (AMD EPYC).", "r²SCAN+rVV10 relaxation, in our DFT code, 11 runs (141 to 149 atoms): 103 to 305 s each on 16 vCPUs (AMD EPYC).", "r²SCAN+rVV10 relaxation, in our DFT code, 22 runs (141 to 187 atoms): 13 to 31 s each on one H200.", "anneals by molecular dynamics, and relaxations with a learned potential, and not DFT, 8 runs (141 to 149 atoms): 174 to 367 s each on one shared H100.", "r²SCAN+rVV10 relaxation, in our DFT code, 4 runs (143 to 186 atoms): 17 to 20 s each on one H100.", "r²SCAN+rVV10 single point, in our DFT code, 4 runs (148 to 186 atoms): 15 to 68 s each on one H200.", "r²SCAN+rVV10 single point, in our DFT code, 2 runs (148 atoms): 12 to 13 s each on one H100.", "search for the second interface's translation with the learned potential PET-MAD (186 atoms): 45 s on 8 vCPUs (AMD EPYC).", "search for vacancies and extra atoms with the learned potential PET-MAD (186 atoms): 158 s on 16 vCPUs (AMD EPYC).", "r²SCAN relaxation of a bulk crystal, in our DFT code (4 atoms): 8 s on 8 vCPUs (AMD EPYC).", "r²SCAN single point, in our DFT code, 3 runs (186 atoms): 49 to 66 s each on one H200.", "rev-vdW-DF2 relaxation of a bulk crystal, in our DFT code (4 atoms): 9 s on 8 vCPUs (AMD EPYC).", "rev-vdW-DF2 single point, in our DFT code, 2 runs (186 atoms): 41 to 51 s each on one H200.", "RPBE+D4 relaxation of a bulk crystal, in our DFT code (4 atoms): 8 s on 8 vCPUs (AMD EPYC).", "RPBE+D4 single point, in our DFT code, 2 runs (186 atoms): 31 to 34 s each on one H100.", "rev-vdW-DF2 single point, in our DFT code (186 atoms): 32 s on one H100.", "RPBE+D4 single point, in our DFT code (186 atoms): 45 s on one H200."]}